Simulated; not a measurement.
{"subject": "a clean grain boundary", "material": "MoP (WC type)", "boundary": "(32-52) twin boundary", "method": "Plane-wave PAW DFT in our DFT code, at 0 K, without vibrations or spin–orbit coupling. The cell is a periodic bicrystal of 80 atoms, with two equivalent boundaries about 12 Å apart. r²SCAN relaxed its atoms (to 0.01 eV/Å, from a shaken start in place of the program's test for saddles) and its third vector, with the other two held at r²SCAN's bulk lattice. The boundary's energy is the bicrystal's excess over the perfect crystal, on the same k-points in the plane. The work of separation is the energy to part one boundary into two faces in the same repeat, so it has no plastic work and no larger reconstruction. The faces are as the cut leaves them, and may keep part of the boundary. They may also be rough, or rebuild within that repeat as they relax. r²SCAN relaxed the faces on a coarser mesh, and their energy is on the bicrystal's. The values in PBEsol and RPBE are single points on r²SCAN's structures, scaled evenly to each method's own bulk volume. The bicrystal's mesh has 66 k-points, a Gaussian smearing of 0.15 eV is extrapolated to none, and the smooth cutoff's middle is 450 eV in r²SCAN, 450 eV in PBEsol and 450 eV in RPBE. The search for lower electronic states was on for these energies.", "search": "Potentials only proposed the structures. 518 trials, many with annealing, varied the grains' slide and the boundary's number of atoms, in repeats of up to 2 coincidence cells, at the crystal's own composition. Most ran on the learned potential NEP89, and the learned potential PET-MAD ranked the best. The first two searches, which were independent, ended on the same energy. r²SCAN relaxed 4 candidates, and this is the lowest that ended soundly, or the simplest within 0.003 J/m² plus 0.7% of it. The cut is the weaker in r²SCAN of the two weakest that the potential found in 747 trials, in the boundary's own repeat and a larger one. It tried flat and wavy cuts, and others from annealing which side each atom goes to, on a fitted count of broken bonds.", "lab_check": "Our energies of conducting compounds' boundaries have no lab check, as we found no usable measurement.", "our_tests": "These are of samples from all our crystals. Of 62 boundaries searched again, about three times as long and from other seeds, 4 fell by 3 to 5% in energy and no other by over 1%. In 30, grains 1.7 times as thick changed the energy by 1.3% on average (at most 6.5%), and the excess volume by 0.03 Å (10% of its mean). Relaxing 13 again, with no symmetry and the program's own tolerances and test for saddles, left 12 within 0.5%, while one grain of the other transformed. On six, VASP's r²SCAN was within 3% of our DFT code's in the work of separation, and in the energy within 4%, or 0.003 J/m² for a twin of 0.02.", "doubts": ["Its work of separation is an upper bound, as a larger repeat or a further search may find a weaker cut."], "geometry": {"relation": "The upper grain is the lower one turned by 180° about the boundary's normal.", "disorientation_deg": 63, "lower_grain's_directions": {"x": "[-12-1-3]"}, "r²SCAN_lattice_constants_A": [3.235, 3.235, 3.181], "in_series": ["twins by 180° about the boundary's normal"]}, "boundary_energy_J_m2": {"r²SCAN": 1.686, "PBEsol": 1.694, "RPBE": 1.513}, "work_of_separation_J_m2": {"r²SCAN": 3.16, "PBEsol": 3.56, "RPBE": 2.55}, "agreement": "The methods agree on the sign of the boundary's energy, and span 11% of r²SCAN's value. The methods agree on the sign of the work of separation, and span 32% of r²SCAN's value.", "r²SCAN_plain_faces": {"about": "r²SCAN relaxed the perfect crystal's slab, 14 Å thick or more and in its smallest repeat, at the flat cut on this plane that the potential found weakest. Where the grains' planes differ, it's the mean of their two slabs. The work to those faces is the work of that cleaving less the boundary's energy.", "work_of_cleaving_the_perfect_crystal_J_m2": 4.96, "work_of_separation_to_those_faces_J_m2": 3.28}, "r²SCAN_form": {"about": "A bond joins unlike atoms within 3.07 Å, so any between like atoms go uncounted. An atom is disturbed if its nearest shells, of twelve or more atoms, lie, as a root mean square, over a tenth of the shortest bond from their places in either grain. A hole's radius is the distance from its middle to the nearest nucleus. Counts are for one boundary.", "excess_volume_A3_per_A2": 0.22, "repeat_in_coincidence_cells": 1, "repeat's_area_A2": 48.4, "the_boundary's_plane_is": "no mirror or glide plane", "disturbed_atoms_per_nm2": 39.3, "net_bonds_missing_per_nm2": 10.3, "bonds_cut_in_separation_per_nm2": 20.7, "shortest_distances_A": {"bicrystal": {"Mo–Mo": 2.72, "Mo–P": 2.3, "P–P": 2.68}, "bulk": {"Mo–Mo": 3.18, "Mo–P": 2.45, "P–P": 3.18}}, "roomiest_hole's_radius_A": {"bicrystal": 2.2, "bulk": 2.03}}, "r²SCAN_sites": {"about": "The 12 most disturbed of the boundary's unlike sites, and then the bulk's.", "columns": ["element", "height_over_the_boundary_A", "in_each_repeat", "bonds", "shortest_bond_A", "mean_bond_A", "voronoi_volume_A3", "bader_charge_e"], "rows": [["P", 0.95, 1, 6, 2.36, 2.54, 15.3, -0.8], ["P", -0.97, 1, 5, 2.33, 2.44, 16.4, -0.82], ["Mo", 0.02, 1, 5, 2.39, 2.5, 16.1, 0.78], ["Mo", -1.84, 1, 5, 2.39, 2.43, 15.0, 0.73], ["P", -1.62, 1, 5, 2.3, 2.4, 14.4, -0.72], ["Mo", -0.43, 1, 5, 2.3, 2.49, 15.9, 0.77], ["Mo", 1.47, 1, 6, 2.43, 2.49, 15.2, 0.86], ["P", 0.41, 1, 5, 2.42, 2.5, 15.9, -0.75], ["Mo", 2.17, 1, 5, 2.36, 2.4, 14.8, 0.72], ["Mo", 1.0, 1, 5, 2.33, 2.4, 14.7, 0.72], ["P", -0.32, 1, 5, 2.43, 2.5, 15.4, -0.66], ["P", -2.67, 1, 6, 2.39, 2.5, 15.4, -0.8], ["Mo", "bulk", null, 6, 2.45, 2.45, 14.4, 0.81], ["P", "bulk", null, 6, 2.45, 2.45, 14.4, -0.81]]}, "r²SCAN_other_forms": [{"repeat_in_coincidence_cells": 1, "boundary_energy_J_m2": 1.794, "excess_volume_A3_per_A2": 0.23}, {"repeat_in_coincidence_cells": 1, "boundary_energy_J_m2": 1.882, "excess_volume_A3_per_A2": 0.29}], "r²SCAN_structure": {"about": "The relaxed bicrystal, in Cartesian Å. One boundary lies at z = 12.14, and the other at about 0.", "cell": [[4.537, 0.0, 0.0], [0.153, 10.664, 0.0], [0.0, 0.0, 24.288]], "atoms": ["Mo 2.48 0.24 0.02", "P 3.29 5.64 0.41", "P 0.05 1.12 0.95", "Mo 3.19 8.02 1.00", "Mo 4.21 3.58 1.47", "P 0.93 7.54 1.68", "Mo 0.96 9.91 2.17", "P 1.93 3.14 2.23", "Mo 2.05 5.57 2.62", "P 3.21 9.47 2.87", "Mo 3.10 1.22 3.17", "P 4.30 5.08 3.42", "Mo 4.34 7.49 3.85", "P 0.84 0.72 4.04", "Mo 0.84 3.14 4.41", "P 2.07 6.99 4.62", "Mo 2.09 9.42 5.03", "P 3.10 2.63 5.21", "Mo 3.18 5.05 5.62", "P 4.35 8.94 5.83", "Mo 4.25 0.70 6.21", "P 0.92 4.56 6.41", "Mo 0.96 6.98 6.82", "P 1.98 0.20 7.01", "Mo 2.03 2.63 7.42", "P 3.23 6.49 7.59", "Mo 3.24 8.90 8.01", "P 4.28 2.14 8.19", "Mo 4.33 4.57 8.61", "P 0.97 8.45 8.78", "Mo 0.82 0.18 9.18", "P 2.08 4.08 9.47", "Mo 2.16 6.52 9.75", "P 3.22 10.33 10.00", "Mo 3.05 2.06 10.30", "P 4.43 6.10 10.53", "Mo 4.38 8.44 10.94", "P 0.80 1.63 11.17", "Mo 3.56 4.33 11.71", "P 2.07 8.00 11.83", "Mo 2.21 10.43 12.16", "P 1.40 5.02 12.56", "P 4.64 9.54 13.09", "Mo 1.50 2.64 13.14", "Mo 0.48 7.08 13.61", "P 3.76 3.13 13.82", "Mo 3.73 0.75 14.31", "P 2.76 7.52 14.38", "Mo 2.64 5.10 14.76", "P 1.48 1.19 15.01", "Mo 1.59 9.45 15.32", "P 0.39 5.58 15.56", "Mo 0.35 3.17 15.99", "P 3.85 9.94 16.18", "Mo 3.85 7.53 16.56", "P 2.62 3.67 16.76", "Mo 2.60 1.24 17.18", "P 1.59 8.03 17.35", "Mo 1.51 5.61 17.77", "P 0.34 1.73 17.97", "Mo 0.44 9.96 18.36", "P 3.77 6.11 18.56", "Mo 3.73 3.68 18.97", "P 2.71 10.46 19.15", "Mo 2.66 8.03 19.57", "P 1.46 4.17 19.73", "Mo 1.45 1.76 20.15", "P 0.41 8.53 20.34", "Mo 0.36 6.09 20.76", "P 3.72 2.22 20.92", "Mo 3.87 10.48 21.33", "P 2.61 6.58 21.62", "Mo 2.53 4.14 21.90", "P 1.47 0.33 22.14", "Mo 1.64 8.61 22.44", "P 0.26 4.57 22.67", "Mo 0.31 2.22 23.08", "P 3.89 9.03 23.31", "Mo 1.13 6.34 23.86", "P 2.62 2.67 23.97"]}, "notes_on_the_results": {"doubts": ["In r²SCAN the cleaved cell is spin-polarised."]}, "run_times": ["search for the boundary's low forms, on the learned potential NEP89 (in LAMMPS) and the learned potential PET-MAD, 2 runs: 368 to 374 s each on 16 vCPUs (Intel Xeon).", "r²SCAN relaxation of the bulk, in our DFT code (2 atoms): 25 s on 16 vCPUs (AMD EPYC).", "r²SCAN relaxation of one form of the boundary, with single points of it and of the perfect crystal, in our DFT code, 4 runs (80 to 160 atoms): 21 to 31 s each on one H100.", "r²SCAN single points of the bicrystal and the perfect crystal, in our DFT code (80 atoms): 834 s on 16 vCPUs (Intel Xeon).", "search for the weakest cut, on the learned potential PET-MAD, 2 runs (80 to 160 atoms): 78 to 289 s each on 16 vCPUs (AMD EPYC, Intel Xeon).", "r²SCAN relaxation and single point of the cleaved cell, in our DFT code, 2 runs (80 atoms): 3,927 to 4,790 s each on 16 vCPUs (AMD EPYC, Intel Xeon).", "search for the weakest cut, by annealing on broken bonds and then on the learned potential PET-MAD, 2 runs (80 to 160 atoms): 155 to 343 s each on 16 vCPUs (Intel Xeon).", "r²SCAN relaxation and single point of the cleaved cell, in our DFT code, 3 runs (48 to 160 atoms): 84 to 489 s each on one H100.", "r²SCAN single point of the bicrystal, on the k-points of its wider cleaved cell, in our DFT code (80 atoms): 28 s on one H100.", "PBEsol relaxation of the bulk, in our DFT code (2 atoms): 21 s on 16 vCPUs (AMD EPYC).", "PBEsol single points of the bicrystal and the perfect crystal, in our DFT code (80 atoms): 26 s on one H100.", "PBEsol single point of the cleaved cell, in our DFT code (80 atoms): 24 s on one H100.", "RPBE relaxation of the bulk, in our DFT code (2 atoms): 25 s on 16 vCPUs (AMD EPYC).", "RPBE single points of the bicrystal and the perfect crystal, in our DFT code (80 atoms): 36 s on one H100.", "RPBE single point of the cleaved cell, in our DFT code (80 atoms): 37 s on one H100.", "r²SCAN single points of the bicrystal and the perfect crystal, in our DFT code, 2 runs (80 atoms): 47 to 59 s each on one H100.", "search for the perfect crystal's weakest flat cut, on the learned potential PET-MAD (48 atoms): 39 s on 8 vCPUs (AMD EPYC)."]}